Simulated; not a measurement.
{"formula": "La4CuTe3", "space_group": "Cmmm", "property": "magnetic ground state among collinear orders", "method": {"name": "r²SCAN+rVV10", "program": "dft", "known_error": "On metals with no moment on V to Ni or in an f shell in our tests, it told rightly whether a magnet has a net moment or is an antiferromagnet in 4 of 7, gave moments to 7 of 18 that have no magnetic order, and made weak magnets' moments several times too large. Its competing phases and elements may have used any of our builds. Put on one zero, their energies agreed within 0.13 meV per atom in nine of ten, but about one magnetic run in fifty ended in another state."}, "notes": ["The moments are spins alone, and a site's is that within a sphere whose radius is about 0.4 of its atom's shortest bond.", "A label such as La1 counts that element's sites, in the structure's order.", "The values with spin–orbit coupling rest on a further run, with no atom moved and the spins started along c. All the others leave it out."], "caution": "Some of these results are doubtful; see the notes after them.", "structure": {"cell": {"a": 9.204, "b": 12.812, "c": 4.405}, "sites": [["La", "4g", 0.2711, 0, 0], ["La", "4j", 0, 0.2566, 0.5], ["Cu", "2c", 0.5, 0, 0.5], ["Te", "2d", 0, 0, 0.5], ["Te", "4e", 0.25, 0.25, 0]], "relaxed_in": "r²SCAN+rVV10", "starting_structure": "a guess, made by putting other elements into a known structure and scaling its cell"}, "values": {"magnetic_order": "ferromagnetic", "kind_of_order_is_decided_in_this_method": false, "net_moment_μB_per_formula_unit": 0.93, "magnetisation_T": 0.042, "site_moments_μB": {"La1": 0.08, "La2": 0.05, "Cu": 0.09}, "spin_polarisation_at_fermi_level_percent": -26, "with_spin_orbit": {"net_spin_moment_μB_per_formula_unit": 0.64}, "without_it_on_the_same_k_points": {"net_spin_moment_μB_per_formula_unit": 0.85}, "list_of_orders": [{"order": "parallel spins", "energy_meV_per_magnetic_atom": 0}, {"order": "no moments", "energy_meV_per_magnetic_atom": 2.7}]}, "ground_state": {"method": "r²SCAN+rVV10", "program": "dft", "energy_above_hull_meV_per_atom": 53}, "notes_on_the_results": {"notes": ["By their coarse meshes of k-points, the list's energies can be several meV off.", "The polarisation is averaged over about 0.1 eV, and is negative since it favours the minority spin.", "The magnetic order is undecided, since the lowest states are too close to rank with confidence. One of them has no moments, and the values are for another. The pairs that Te bridges at over 140° are La–Te–La at 6.37 to 6.66 Å (180°). DFT often gives a metal weak moments that the real one lacks, so this one's may not be real.", "No state is clearly lower than this one, of those found from six collinear starts. The list's distances and energies, per La or Cu atom, are from rougher runs with fewer k-points, on the structure relaxed from parallel spins. With the two compared states relaxed and with the full k-points, the best other state lies 2.4 meV per La or Cu atom higher. One rougher run, whose opposed spins are slight within the atomic spheres, ended 0.8 meV per La or Cu atom below parallel spins, and isn't counted among the other states."]}}